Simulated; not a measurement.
{"material": "P6₃/mmc Cr₂AlC(10-10) on F-43m AlSb(110)", "family": "metals on semiconductors and insulators", "design": {"substrate": "AlSb", "film": "Cr2AlC", "fit": 1}, "method": "One abrupt interface between two stoichiometric slabs in vacuum, at 0 K, with the film strained to the substrate. Indices are on the axes of each space group's standard setting. Each crystal was relaxed beforehand in r²SCAN+rVV10 in VASP. The learned potential PET-MAD ranked its faces and endings, and with D3 chose the arrangement, and but for magnetic metals and some other magnets set the film's thinning and inner displacements and each slab's far face, which DFT holds as they are. r²SCAN+rVV10 in our DFT code (PAW, 480 eV, dipole correction) relaxed up to 6 Å on each side of the interface, and the same atoms of each slab alone, for up to three pairs of endings. The values are those of the pair with the highest work of separation less the cost of its two cuts, which is the potential's less what the bare slabs gain in DFT. Band edges are those of the unstrained bulk crystals in HSE06, plus any spin–orbit shift from r²SCAN in VASP, lined up by the atoms' potentials in each slab's middle, and followed to the interface along any field there.", "check_against_measurements": {"summary": "The barriers were compared with published measurements on 249 pairs, whatever face was measured and with a pair's two barriers related by its measured gap, and were 0.45 eV off for electrons and 0.53 for holes (root mean square), with the largest misses on wide gaps. Their differences between two substrates under one metal beat predicting none, though for electrons only narrowly without the gaps of over 5 eV, but those between two metals on one substrate didn't: they were 0.44 eV off against 0.38, though 70% of those measured at 0.2 eV or more had the right sign. The works were compared with those of 62 pairs, mostly from liquid drops on ceramics or glass and then raised by 28% (the median by which the solid metals' calculated surface energies exceed their liquids' measured surface tensions), and were 0.76 J/m² too high on average, most of all on nitrides, SiC and diamond, and their differences were worse than predicting none (1.04 against 0.54 J/m²). The dipole is unchecked. Where two metals' barriers were calculated to differ by 0.65 eV or more, the measured difference was typically a third of that, so a ranking of metals is the calculation's, and may not hold in real contacts. The 25 electron barriers that were calculated at 0.6 eV or less, with 1.5 eV or more for holes, were 0.5 eV too low on average. About a fifth of the library was added after this comparison: most of its magnets, ordered alloys and semimetals, every crystal of over 24 atoms, and those with Pr, Nd or a noble gas. Eleven electron barriers with those metals, seven of them Cr's, were then 0.77 eV off, or 0.43 without Cr on BN, which was 2.2 eV too low. Three more were stopped unfinished.", "properties": {"electron barrier": {"bar": "missed, with an error in a change of substrate of 0.63 eV, against a bar of 0.40 and 1.31 for predicting no change", "least_change_taken_as_resolved": "0.65 eV"}, "hole barrier": {"bar": "missed, with an error in a change of substrate of 0.80 eV, against a bar of 0.40 and 1.71 for predicting no change", "least_change_taken_as_resolved": "0.8 eV"}}, "failed": {"a barrier's change between two metals on one substrate": "an error of 0.44 eV, against a bar of 0.40 and 0.38 for predicting no change", "work of separation": "an error in a change of 1.04 J/m², against a bar of 0.45 and 0.54 for predicting no change"}}, "known_limit": "Against measurements of liquid metals on crystals with a gap, this method's works of separation did worse than predicting no change. They are those of ideal, clean faces, and can be many times the measured ones, above all on diamond, SiC and nitrides. Our DFT code often warns that a k-mesh, which is shifted off Γ, lacks the crystal's symmetry. For 107 bulk crystals with that warning, the HSE06 gaps were within 0.1 eV of VASP's. Its effect on the slabs is untested.", "warnings": ["Cr₂AlC is taken to have no magnetic order, and so has no spin here, whether or not r²SCAN would give it a moment.", "Nothing tests how far the two crystals would react in time, or whether this interface could be grown. Other faces, endings or oxygen contents can give very different values."], "substrate": {"formula": "AlSb", "space_group": "F-43m", "lattice_lengths_A": [6.165, 6.165, 6.165], "face": "(110)", "cells_in_the_ending": 1, "outer_planes_before_relaxing": "AlSb, AlSb at 2.2 Å", "on_the_relaxed_bare_face": "each element's outermost atom lies at a depth of 0.0 Å for Sb and 0.8 Å for Al", "hse06_gap_eV": 1.55, "r2scan_rvv10_gap_without_spin_orbit_coupling_eV": 1.45, "spin_orbit_coupling_included": true, "bare_ionisation_energy_eV": 5.07, "bare_electron_affinity_eV": 3.51}, "film": {"formula": "Cr2AlC", "space_group": "P6_3/mmc", "lattice_lengths_A": [2.824, 2.824, 12.603], "face": "(10-10)", "cells_in_the_ending": 1, "outer_planes_before_relaxing": "Al, Cr₂ at 0.8 Å, C₂ at 1.6 Å, Cr₂Al at 2.4 Å", "on_the_relaxed_bare_face": "each element's outermost atom lies at a depth of 0.0 Å for Al, 0.9 Å for Cr and 1.4 Å for C", "note": "The lattice lengths are the unstrained crystal's, and the bare levels the strained film's.", "bare_work_function_eV": 4.43}, "fit": "3 cells of Cr₂AlC(10-10) on 4 of AlSb(110), with [1-210] along [1-10], in 107.5 Å² and 208 atoms; the film is strained by +2.9% and −2.2% in the plane and +0.7% along its normal", "values": {"electron_barrier_eV": 0.92, "hole_barrier_eV": 0.64, "work_of_separation_J_per_m2": 1.25, "shortest_distance_across_A": 2.19, "interface_dipole_eV": 0.0}, "standard_errors": {}, "definitions": {"electron_barrier_eV": "The substrate's conduction edge less the Fermi level.", "hole_barrier_eV": "The Fermi level less the substrate's valence edge.", "work_of_separation_J_per_m2": "The energy to part the interface into two relaxed slabs, with the film still strained.", "shortest_distance_across_A": "The shortest distance between an atom of the substrate and one of the film.", "interface_dipole_eV": "How far joining raises the film's levels against the substrate's, from where a common vacuum level puts them."}, "search": ["the learned potential PET-MAD, with D3's dispersion, relaxed 32 placings, and has a work of separation of 1.18 J/m² for this one", "AlSb ends, before relaxing and in one cell of its face, in AlSb, AlSb at 2.2 Å", "Cr₂AlC ends, before relaxing and in one cell of its face, in Al, Cr₂ at 0.8 Å, C₂ at 1.6 Å, Cr₂Al at 2.4 Å"], "other_endings": [], "bonding": "shortest distance across 2.19 Å (C–Al, the film's atom first); contacts within 1.17 times their covalent radii and 0.7 Å of both atoms' shortest: C–Al 1.9 per nm² at 2.19 Å, Cr–Al 7.4 per nm² at 2.47–2.82 Å, Cr–Sb 6.5 per nm² at 2.69–3.03 Å, Al–Sb 0.9 per nm² at 2.71 Å, Al–Al 1.9 per nm² at 2.75 Å", "structure": {"cell_A": [[8.719, 0.0, 0.0], [0.0, 12.33, 0.0], [0.0, 0.0, 50.4]], "symbols": "Al Sb Al Sb Al Sb Al Sb Al Sb Al Sb Al Sb Al Sb Al Sb Al Sb Al Sb Al Sb Al Sb Al Sb Al Sb Al Sb Al Sb Al Sb Al Sb Al Sb Al Sb Al Sb Al Sb Al Sb Al Sb Al Sb Al Sb Al Sb Al Sb Al Sb Al Sb Al Sb Al Sb Al Sb Al Sb Al Sb Al Sb Al Sb Al Sb Al Sb Al Sb Al Sb Al Sb Al Sb Al Cr Cr C C Cr Cr Al Cr Cr Al C C Cr Cr Al Cr Cr Al C C Cr Cr Al Cr Cr Al C C Cr Cr Al Cr Cr Al C C Cr Cr Al Al Cr Cr C C Cr Cr Al Cr Cr Al C C Cr Cr Al Cr Cr Al C C Cr Cr Al Cr Cr Al C C Cr Cr Al Cr Cr Al C C Cr Cr Al Al Cr Cr C C Cr Cr Al Cr Cr Al C C Cr Cr Al Cr Cr Al C C Cr Cr Al Cr Cr Al C C Cr Cr Al Cr Cr Al C C Cr Cr Al", "substrate_atoms": 88, "positions_from_the_learned_potential_A": [[8.71, 0.49, 8.11], [2.18, 1.73, 7.3], [2.18, 3.06, 9.62], [0.0, 4.61, 9.76], [8.72, 0.02, 11.92], [2.18, 1.57, 11.88], [2.18, 3.08, 14.08], [0.0, 4.62, 14.08], [0.0, 0.0, 16.26], [2.18, 1.54, 16.26], [2.18, 3.08, 18.44], [0.0, 4.62, 18.44], [0.0, 0.0, 20.62], [2.18, 1.54, 20.62], [2.18, 3.08, 22.8], [0.0, 4.62, 22.8], [8.67, 0.13, 24.86], [2.18, 1.58, 24.98], [2.17, 3.05, 27.19], [8.7, 4.55, 27.44], [0.53, 12.12, 29.16], [2.2, 1.84, 29.55], [8.71, 6.65, 8.11], [2.18, 7.9, 7.3], [2.18, 9.22, 9.62], [0.0, 10.77, 9.76], [8.72, 6.19, 11.92], [2.18, 7.74, 11.88], [2.18, 9.25, 14.08], [0.0, 10.79, 14.08], [0.0, 6.17, 16.26], [2.18, 7.71, 16.26], [2.18, 9.25, 18.44], [0.0, 10.79, 18.44], [0.0, 6.17, 20.62], [2.18, 7.71, 20.62], [2.18, 9.25, 22.8], [0.0, 10.79, 22.8], [8.65, 6.04, 25.09], [2.18, 7.46, 24.77], [2.18, 9.39, 26.49], [0.03, 10.82, 26.91], [0.29, 6.27, 29.54], [2.19, 7.83, 28.57], [4.35, 0.49, 8.11], [6.54, 1.73, 7.3], [6.54, 3.06, 9.62], [4.36, 4.61, 9.76], [4.36, 0.02, 11.92], [6.54, 1.57, 11.88], [6.54, 3.08, 14.08], [4.36, 4.62, 14.08], [4.36, 0.0, 16.26], [6.54, 1.54, 16.26], [6.54, 3.08, 18.44], [4.36, 4.62, 18.44], [4.36, 0.0, 20.62], [6.54, 1.54, 20.62], [6.54, 3.08, 22.8], [4.36, 4.62, 22.8], [4.4, 0.13, 24.85], [6.54, 1.69, 25.08], [6.53, 2.91, 27.54], [4.37, 4.54, 27.45], [3.84, 12.11, 29.16], [6.54, 0.65, 29.24], [4.35, 6.65, 8.11], [6.54, 7.9, 7.3], [6.54, 9.22, 9.62], [4.36, 10.77, 9.76], [4.36, 6.19, 11.92], [6.54, 7.74, 11.88], [6.54, 9.25, 14.08], [4.36, 10.79, 14.08], [4.36, 6.17, 16.26], [6.54, 7.71, 16.26], [6.54, 9.25, 18.44], [4.36, 10.79, 18.44], [4.36, 6.17, 20.62], [6.54, 7.71, 20.62], [6.54, 9.25, 22.8], [4.36, 10.79, 22.8], [4.43, 6.04, 25.1], [6.54, 7.68, 24.96], [6.53, 9.35, 27.04], [4.33, 10.82, 26.9], [4.07, 6.26, 29.55], [6.54, 7.52, 28.99], [6.54, 3.49, 43.1], [7.99, 5.48, 42.2], [8.0, 1.49, 42.21], [6.54, 0.31, 41.77], [6.54, 6.67, 41.77], [7.99, 7.59, 40.83], [8.0, 11.73, 40.82], [7.99, 3.49, 40.71], [6.54, 5.58, 40.02], [6.54, 1.4, 40.02], [6.54, 9.66, 40.12], [7.99, 0.35, 39.2], [8.0, 6.63, 39.21], [0.73, 7.66, 38.38], [0.73, 11.65, 38.38], [0.73, 3.49, 38.36], [8.0, 5.54, 37.59], [8.0, 1.44, 37.59], [7.99, 9.65, 37.59], [6.54, 0.41, 36.79], [6.54, 6.57, 36.79], [8.0, 7.61, 35.96], [8.0, 11.7, 35.97], [8.0, 3.49, 35.96], [6.54, 5.5, 35.19], [6.54, 1.49, 35.21], [6.54, 9.65, 35.21], [8.01, 0.46, 34.37], [8.01, 6.52, 34.35], [0.73, 7.54, 33.46], [0.74, 11.74, 33.53], [0.75, 3.5, 33.48], [8.01, 5.5, 32.77], [8.01, 1.49, 32.83], [7.98, 9.67, 32.87], [6.54, 0.62, 31.94], [6.54, 6.4, 31.89], [7.92, 7.62, 31.33], [7.94, 11.78, 31.3], [6.54, 9.77, 30.52], [0.73, 3.49, 43.1], [2.18, 5.48, 42.2], [2.18, 1.49, 42.21], [0.73, 0.31, 41.77], [0.73, 6.67, 41.77], [2.18, 7.59, 40.83], [2.18, 11.73, 40.82], [2.18, 3.49, 40.71], [0.73, 5.58, 40.02], [0.73, 1.4, 40.02], [0.73, 9.66, 40.12], [2.18, 0.35, 39.2], [2.18, 6.63, 39.21], [3.64, 7.66, 38.38], [3.64, 11.65, 38.38], [3.63, 3.49, 38.36], [2.19, 5.54, 37.59], [2.18, 1.44, 37.59], [2.18, 9.65, 37.59], [0.73, 0.41, 36.79], [0.73, 6.57, 36.79], [2.18, 7.6, 35.95], [2.18, 11.7, 35.96], [2.18, 3.5, 35.96], [0.74, 5.51, 35.17], [0.75, 1.49, 35.19], [0.74, 9.64, 35.18], [2.18, 0.46, 34.34], [2.18, 6.52, 34.31], [3.63, 7.54, 33.46], [3.63, 11.74, 33.53], [3.61, 3.5, 33.48], [2.18, 5.52, 32.71], [2.18, 1.49, 32.72], [2.18, 9.66, 32.82], [0.69, 0.54, 31.9], [0.7, 6.39, 31.7], [2.18, 7.58, 31.21], [2.18, 11.78, 31.22], [0.73, 9.7, 30.55], [3.64, 3.49, 43.1], [5.09, 5.48, 42.2], [5.09, 1.49, 42.21], [3.64, 0.31, 41.77], [3.63, 6.67, 41.77], [5.09, 7.59, 40.83], [5.09, 11.73, 40.82], [5.09, 3.49, 40.71], [3.64, 5.58, 40.02], [3.64, 1.4, 40.02], [3.63, 9.66, 40.12], [5.09, 0.35, 39.2], [5.09, 6.63, 39.21], [6.54, 7.66, 38.38], [6.54, 11.65, 38.38], [6.54, 3.49, 38.36], [5.09, 5.54, 37.59], [5.09, 1.44, 37.59], [5.09, 9.65, 37.59], [3.63, 0.41, 36.79], [3.64, 6.57, 36.79], [5.09, 7.61, 35.96], [5.09, 11.7, 35.97], [5.08, 3.49, 35.96], [3.63, 5.51, 35.17], [3.62, 1.49, 35.19], [3.63, 9.64, 35.18], [5.08, 0.46, 34.38], [5.08, 6.52, 34.35], [6.54, 7.56, 33.56], [6.54, 11.75, 33.57], [6.54, 3.51, 33.5], [5.08, 5.5, 32.77], [5.07, 1.49, 32.83], [5.1, 9.67, 32.87], [3.68, 0.54, 31.9], [3.67, 6.39, 31.7], [5.17, 7.62, 31.33], [5.15, 11.77, 31.3], [3.63, 9.7, 30.55]], "relaxed_positions_A": [[8.71, 0.49, 8.11], [2.18, 1.73, 7.3], [2.18, 3.06, 9.62], [0.0, 4.61, 9.76], [8.72, 0.02, 11.92], [2.18, 1.57, 11.88], [2.18, 3.08, 14.08], [0.0, 4.62, 14.08], [0.0, 0.0, 16.26], [2.18, 1.54, 16.26], [2.18, 3.08, 18.44], [0.0, 4.62, 18.44], [0.0, 0.0, 20.62], [2.18, 1.54, 20.62], [2.18, 3.08, 22.8], [0.0, 4.62, 22.8], [8.67, 0.13, 24.87], [2.18, 1.58, 24.99], [2.18, 3.02, 27.24], [8.7, 4.52, 27.48], [0.52, 12.1, 29.18], [2.18, 1.83, 29.66], [8.71, 6.65, 8.11], [2.18, 7.9, 7.3], [2.18, 9.22, 9.62], [0.0, 10.77, 9.76], [8.72, 6.19, 11.92], [2.18, 7.74, 11.88], [2.18, 9.25, 14.08], [0.0, 10.79, 14.08], [0.0, 6.17, 16.26], [2.18, 7.71, 16.26], [2.18, 9.25, 18.44], [0.0, 10.79, 18.44], [0.0, 6.17, 20.62], [2.18, 7.71, 20.62], [2.18, 9.25, 22.8], [0.0, 10.79, 22.8], [8.66, 6.03, 25.12], [2.18, 7.46, 24.77], [2.18, 9.37, 26.53], [0.04, 10.83, 26.91], [0.31, 6.22, 29.62], [2.18, 7.67, 28.5], [4.35, 0.49, 8.11], [6.54, 1.73, 7.3], [6.54, 3.06, 9.62], [4.36, 4.61, 9.76], [4.36, 0.02, 11.92], [6.54, 1.57, 11.88], [6.54, 3.08, 14.08], [4.36, 4.62, 14.08], [4.36, 0.0, 16.26], [6.54, 1.54, 16.26], [6.54, 3.08, 18.44], [4.36, 4.62, 18.44], [4.36, 0.0, 20.62], [6.54, 1.54, 20.62], [6.54, 3.08, 22.8], [4.36, 4.62, 22.8], [4.41, 0.13, 24.87], [6.54, 1.71, 25.1], [6.54, 2.88, 27.61], [4.38, 4.52, 27.48], [3.85, 12.1, 29.18], [6.54, 0.57, 29.16], [4.35, 6.65, 8.11], [6.54, 7.9, 7.3], [6.54, 9.22, 9.62], [4.36, 10.77, 9.76], [4.36, 6.19, 11.92], [6.54, 7.74, 11.88], [6.54, 9.25, 14.08], [4.36, 10.79, 14.08], [4.36, 6.17, 16.26], [6.54, 7.71, 16.26], [6.54, 9.25, 18.44], [4.36, 10.79, 18.44], [4.36, 6.17, 20.62], [6.54, 7.71, 20.62], [6.54, 9.25, 22.8], [4.36, 10.79, 22.8], [4.42, 6.03, 25.12], [6.54, 7.68, 24.98], [6.54, 9.36, 27.07], [4.32, 10.82, 26.91], [4.05, 6.22, 29.62], [6.54, 7.46, 28.97], [6.54, 3.5, 43.12], [7.99, 5.5, 42.22], [8.0, 1.5, 42.22], [6.54, 0.32, 41.78], [6.54, 6.68, 41.78], [8.0, 7.6, 40.84], [8.0, 11.74, 40.84], [8.0, 3.5, 40.73], [6.55, 5.6, 40.03], [6.54, 1.41, 40.04], [6.54, 9.67, 40.13], [8.0, 0.36, 39.22], [8.0, 6.65, 39.22], [0.73, 7.67, 38.4], [0.73, 11.67, 38.4], [0.73, 3.5, 38.37], [8.0, 5.55, 37.6], [8.0, 1.45, 37.6], [7.99, 9.67, 37.6], [6.54, 0.42, 36.8], [6.54, 6.59, 36.8], [8.0, 7.62, 35.97], [8.0, 11.72, 35.98], [8.0, 3.5, 35.92], [6.54, 5.52, 35.2], [6.54, 1.49, 35.2], [6.54, 9.67, 35.21], [8.01, 0.46, 34.36], [8.0, 6.55, 34.34], [0.73, 7.61, 33.52], [0.75, 11.73, 33.53], [0.74, 3.5, 33.4], [8.0, 5.55, 32.75], [7.99, 1.45, 32.79], [7.97, 9.67, 32.85], [6.54, 0.56, 31.87], [6.54, 6.48, 31.9], [7.94, 7.66, 31.3], [7.94, 11.7, 31.3], [6.54, 9.75, 30.41], [0.73, 3.5, 43.12], [2.18, 5.5, 42.22], [2.18, 1.5, 42.22], [0.73, 0.32, 41.78], [0.73, 6.68, 41.78], [2.18, 7.6, 40.84], [2.18, 11.74, 40.84], [2.18, 3.5, 40.73], [0.73, 5.6, 40.03], [0.73, 1.41, 40.04], [0.73, 9.67, 40.13], [2.18, 0.36, 39.22], [2.19, 6.65, 39.22], [3.64, 7.67, 38.4], [3.64, 11.67, 38.4], [3.64, 3.5, 38.37], [2.19, 5.55, 37.6], [2.18, 1.45, 37.6], [2.18, 9.67, 37.6], [0.73, 0.42, 36.8], [0.73, 6.59, 36.8], [2.18, 7.62, 35.96], [2.18, 11.71, 35.97], [2.18, 3.51, 35.93], [0.74, 5.53, 35.18], [0.75, 1.48, 35.18], [0.73, 9.66, 35.19], [2.18, 0.44, 34.34], [2.18, 6.55, 34.31], [3.63, 7.61, 33.52], [3.62, 11.72, 33.53], [3.62, 3.5, 33.4], [2.18, 5.57, 32.7], [2.18, 1.45, 32.67], [2.18, 9.66, 32.79], [0.69, 0.47, 31.87], [0.71, 6.48, 31.76], [2.18, 7.63, 31.18], [2.18, 11.71, 31.19], [0.7, 9.67, 30.46], [3.64, 3.5, 43.12], [5.09, 5.5, 42.22], [5.09, 1.5, 42.22], [3.64, 0.32, 41.78], [3.63, 6.68, 41.78], [5.09, 7.6, 40.84], [5.09, 11.74, 40.84], [5.09, 3.5, 40.73], [3.64, 5.6, 40.03], [3.64, 1.41, 40.04], [3.64, 9.67, 40.13], [5.09, 0.36, 39.22], [5.09, 6.65, 39.22], [6.54, 7.67, 38.4], [6.54, 11.67, 38.4], [6.54, 3.5, 38.37], [5.09, 5.55, 37.6], [5.09, 1.45, 37.6], [5.09, 9.67, 37.6], [3.64, 0.42, 36.8], [3.64, 6.59, 36.8], [5.09, 7.62, 35.97], [5.09, 11.72, 35.98], [5.08, 3.5, 35.92], [3.63, 5.53, 35.18], [3.62, 1.48, 35.18], [3.63, 9.66, 35.19], [5.08, 0.46, 34.36], [5.08, 6.55, 34.34], [6.54, 7.61, 33.57], [6.54, 11.73, 33.57], [6.54, 3.51, 33.41], [5.08, 5.55, 32.75], [5.09, 1.45, 32.79], [5.11, 9.67, 32.85], [3.67, 0.47, 31.87], [3.66, 6.48, 31.76], [5.15, 7.66, 31.3], [5.15, 11.7, 31.3], [3.66, 9.67, 30.46]], "largest_force_eV_per_A": 0.064}, "run_times": ["structure search with the learned potential PET-MAD and D3 (208 atoms): 322 s on 16 vCPUs (AMD EPYC).", "r²SCAN+rVV10 potentials and edges of a bulk crystal in our DFT code (2 atoms): 8 s on 16 vCPUs (AMD EPYC).", "HSE06 band edges of a bulk crystal in our DFT code (2 atoms): 15 s on 16 vCPUs (AMD EPYC).", "r²SCAN+rVV10 relaxation of a slab in our DFT code, 3 runs (88 to 208 atoms): 31 to 1,072 s each on 16 vCPUs (AMD EPYC).", "r²SCAN+rVV10 single point of a slab in our DFT code, 3 runs (88 to 208 atoms): 131 to 668 s each on 16 vCPUs (AMD EPYC, Intel Xeon)."]}